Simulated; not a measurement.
{"formula": "Sr3In2O5F2", "space_group": "I4/mmm", "property": "band gap", "method": {"name": "HSE06, without phonons or spin–orbit coupling, but for the values that name the coupling", "program": "dft", "known_error": "In our tests on 31 oxides and halides of Zn, Cd, Ga, In, Ge, Sn or Sb, HSE06's gap was nearly always narrower than the measured one, by 0.55 eV on average."}, "notes": ["Coordinates of k are in the reciprocal axes of the conventional cell."], "structure": {"cell": {"a": 4.146, "c": 21.569}, "sites": [["Sr", "2a", 0, 0, 0], ["Sr", "4e", 0, 0, 0.1762], ["In", "4e", 0, 0, 0.4036], ["O", "2b", 0, 0, 0.5], ["O", "8g", 0, 0.5, 0.1089], ["F", "4e", 0, 0, 0.2893]], "relaxed_in": "r²SCAN", "starting_structure": "a guess, made by putting other elements into a known structure and scaling its cell"}, "values": {"band_gap_eV": 3.22, "gap_type": "indirect", "valence_top_at": "zone-boundary point k = (0.5, 0.5, 0)", "conduction_bottom_at": "Γ", "least_direct_gap_eV": 4.56, "least_direct_gap_at": "Γ", "band_gap_with_spin_orbit_eV": 3.22}, "ground_state": {"method": "r²SCAN", "program": "dft", "energy_above_hull_meV_per_atom": 108, "band_gap_eV": 2.39, "magnetic_order": "none"}, "notes_on_the_results": {"notes": ["Spin–orbit coupling doesn't change the gap in r²SCAN on this structure, and so is taken not to change HSE06's."]}, "run_times": {"this_property": ["HSE06 single point with band energies (12 atoms, 64 k-points, bands at 1 k-point): 24 s on 16 vCPUs (AMD EPYC).", "r²SCAN+SOC single point with band energies (12 atoms, 64 k-points, with a search for the band edges over many further k-points): 11 s on 16 vCPUs (AMD EPYC).", "Together these used 9.3 vCPU-minutes.", "Of these, the runs added for a study of the band edges with spin–orbit coupling (methods run: r²SCAN+SOC) used 2.9 vCPU-minutes.", "A calculation may also rest on runs that weren't added for it."]}}